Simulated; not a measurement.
{"material": "Pm-3m ScAl₃(100) on R-3m NaN₃(01-12)", "family": "metals on semiconductors and insulators", "design": {"substrate": "NaN3", "film": "ScAl3", "fit": 1}, "method": "One abrupt interface between two stoichiometric slabs in vacuum, at 0 K, with the film strained to the substrate. Indices are on the axes of each space group's standard setting. Each crystal was relaxed beforehand in r²SCAN+rVV10 in VASP. The learned potential PET-MAD ranked its faces and endings, and with D3 chose the arrangement, and but for magnetic metals and some other magnets set the film's thinning and inner displacements and each slab's far face, which DFT holds as they are. r²SCAN+rVV10 in our DFT code (PAW, 480 eV, dipole correction) relaxed up to 6 Å on each side of the interface, and the same atoms of each slab alone, for up to three pairs of endings. The values are those of the pair with the highest work of separation less the cost of its two cuts, which is the potential's less what the bare slabs gain in DFT. Band edges are those of the unstrained bulk crystals in HSE06, plus any spin–orbit shift from r²SCAN in VASP, lined up by the atoms' potentials in each slab's middle, and followed to the interface along any field there.", "check_against_measurements": {"summary": "The barriers were compared with published measurements on 249 pairs, whatever face was measured and with a pair's two barriers related by its measured gap, and were 0.45 eV off for electrons and 0.53 for holes (root mean square), with the largest misses on wide gaps. Their differences between two substrates under one metal beat predicting none, though for electrons only narrowly without the gaps of over 5 eV, but those between two metals on one substrate didn't: they were 0.44 eV off against 0.38, though 70% of those measured at 0.2 eV or more had the right sign. The works were compared with those of 62 pairs, mostly from liquid drops on ceramics or glass and then raised by 28% (the median by which the solid metals' calculated surface energies exceed their liquids' measured surface tensions), and were 0.76 J/m² too high on average, most of all on nitrides, SiC and diamond, and their differences were worse than predicting none (1.04 against 0.54 J/m²). The dipole is unchecked. Where two metals' barriers were calculated to differ by 0.65 eV or more, the measured difference was typically a third of that, so a ranking of metals is the calculation's, and may not hold in real contacts. The 25 electron barriers that were calculated at 0.6 eV or less, with 1.5 eV or more for holes, were 0.5 eV too low on average. About a fifth of the library was added after this comparison: most of its magnets, ordered alloys and semimetals, every crystal of over 24 atoms, and those with Pr, Nd or a noble gas. Eleven electron barriers with those metals, seven of them Cr's, were then 0.77 eV off, or 0.43 without Cr on BN, which was 2.2 eV too low. Three more were stopped unfinished.", "properties": {"electron barrier": {"bar": "missed, with an error in a change of substrate of 0.63 eV, against a bar of 0.40 and 1.31 for predicting no change", "least_change_taken_as_resolved": "0.65 eV"}, "hole barrier": {"bar": "missed, with an error in a change of substrate of 0.80 eV, against a bar of 0.40 and 1.71 for predicting no change", "least_change_taken_as_resolved": "0.8 eV"}}, "failed": {"a barrier's change between two metals on one substrate": "an error of 0.44 eV, against a bar of 0.40 and 0.38 for predicting no change", "work of separation": "an error in a change of 1.04 J/m², against a bar of 0.45 and 0.54 for predicting no change"}}, "known_limit": "Against measurements of liquid metals on crystals with a gap, this method's works of separation did worse than predicting no change. They are those of ideal, clean faces, and can be many times the measured ones, above all on diamond, SiC and nitrides. Our DFT code often warns that a k-mesh, which is shifted off Γ, lacks the crystal's symmetry. For 107 bulk crystals with that warning, the HSE06 gaps were within 0.1 eV of VASP's. Its effect on the slabs is untested.", "warnings": ["Nothing tests how far the two crystals would react in time, or whether this interface could be grown. Other faces, endings or oxygen contents can give very different values."], "caution": "Some of these results are doubtful; see the notes after them.", "substrate": {"formula": "NaN3", "space_group": "R-3m", "lattice_lengths_A": [3.551, 3.551, 15.253], "face": "(01-12)", "cells_in_the_ending": 1, "outer_planes_before_relaxing": "N, NaN at 0.4 Å, N at 0.9 Å, N at 2.9 Å", "on_the_relaxed_bare_face": "each element's outermost atom lies at a depth of 0.0 Å for N and 0.3 Å for Na", "hse06_gap_eV": 5.24, "r2scan_rvv10_gap_without_spin_orbit_coupling_eV": 4.34, "spin_orbit_coupling_included": false, "bare_ionisation_energy_eV": 5.93, "bare_electron_affinity_eV": 0.69}, "film": {"formula": "ScAl3", "space_group": "Pm-3m", "lattice_lengths_A": [4.079, 4.079, 4.079], "face": "(100)", "cells_in_the_ending": 1, "outer_planes_before_relaxing": "ScAl, Al₂ at 2.0 Å", "on_the_relaxed_bare_face": "each element's outermost atom lies at a depth of 0.0 Å for Sc and 0.1 Å for Al", "note": "The lattice lengths are the unstrained crystal's, and the bare levels the strained film's.", "bare_work_function_eV": 3.7}, "fit": "6 cells of ScAl₃(100) on 5 of NaN₃(01-12), with [012] along [4-3-11], in 97.3 Å² and 212 atoms; the film is strained by +0.2% and −2.7% in the plane and +1.0% along its normal", "values": {"electron_barrier_eV": 1.28, "hole_barrier_eV": 3.96, "work_of_separation_J_per_m2": 0.57, "shortest_distance_across_A": 2.27, "interface_dipole_eV": 1.73}, "standard_errors": {}, "definitions": {"electron_barrier_eV": "The substrate's conduction edge less the Fermi level.", "hole_barrier_eV": "The Fermi level less the substrate's valence edge.", "work_of_separation_J_per_m2": "The energy to part the interface into two relaxed slabs, with the film still strained.", "shortest_distance_across_A": "The shortest distance between an atom of the substrate and one of the film.", "interface_dipole_eV": "How far joining raises the film's levels against the substrate's, from where a common vacuum level puts them."}, "search": ["the learned potential PET-MAD, with D3's dispersion, relaxed 32 placings of 2 pairs of endings, and has a work of separation of 0.73 J/m² for this one", "NaN₃ ends, before relaxing and in one cell of its face, in N, NaN at 0.4 Å, N at 0.9 Å, N at 2.9 Å", "ScAl₃ ends, before relaxing and in one cell of its face, in ScAl, Al₂ at 2.0 Å"], "other_endings": ["in the same DFT with ScAl₃ ending in Al₂, ScAl at 2.0 Å, which ranks 0.28 J/m² behind: electron barrier 1.61 eV, hole barrier 3.63 eV, dipole +2.09 eV and work of separation 0.33 J/m², with a bare work function of 4.39 eV for ScAl₃ and Al–N nearest across (its joined cell's furthest atom, of N, moved 1.02 Å)"], "bonding": "shortest distance across 2.27 Å (Sc–N, the film's atom first); contacts within 1.17 times their covalent radii and 0.7 Å of both atoms' shortest: Sc–N 5.1 per nm² at 2.27–2.39 Å, Al–Na 1.0 per nm² at 3.11 Å, Sc–Na 1.0 per nm² at 3.52 Å", "structure": {"cell_A": [[-7.103, 5.482, 0.0], [-3.551, -10.964, 0.0], [0.0, 0.0, 44.8]], "symbols": "N Na N N N Na N N N Na N N N Na N N N Na N N N Na N N N Na N N N Na N N N Na N N N Na N N N Na N N N Na N N N Na N N N Na N N N Na N N N Na N N N Na N N N Na N N N Na N N N Na N N N Na N N N Na N N N Na N N N Na N N N Na N N N Na N N N Na N N N Na N N N Na N N N Na N N N Na N N N Na N N N Na N N N Na N N N Na N N Al Al Sc Al Al Al Sc Al Al Al Sc Al Al Al Sc Al Al Al Sc Al Al Al Sc Al Al Al Sc Al Al Al Sc Al Al Al Sc Al Al Al Sc Al Al Al Sc Al Al Al Sc Al Al Al Sc Al Al Al Sc Al Al Al Sc Al Al Al Sc Al Al Al Sc Al Al Al Sc Al", "substrate_atoms": 140, "positions_from_the_learned_potential_A": [[-5.34, -3.12, 6.86], [-7.11, -1.53, 7.19], [-5.34, -4.25, 7.15], [-5.33, -5.39, 7.45], [-7.11, -1.91, 9.63], [-5.33, -0.27, 9.97], [-7.11, -3.02, 10.02], [-7.1, -4.12, 10.41], [-5.33, -0.77, 12.41], [-7.1, -4.6, 12.85], [-5.33, -1.86, 12.85], [-5.33, -2.95, 13.29], [-7.1, -5.1, 15.26], [-5.33, -3.45, 15.7], [-7.1, -0.71, 15.7], [-7.1, -1.8, 16.14], [-5.33, -3.95, 18.12], [-7.1, -2.3, 18.56], [-5.33, -5.04, 18.56], [-5.33, -0.65, 19.0], [-7.14, -2.73, 21.05], [-5.33, -1.13, 21.39], [-7.14, -3.84, 21.42], [-7.13, -4.96, 21.78], [-5.37, -1.91, 23.98], [-7.35, -5.38, 24.09], [-5.62, -2.88, 24.57], [-5.86, -3.87, 25.18], [-5.34, 2.36, 6.86], [-7.11, 3.95, 7.19], [-5.34, 1.23, 7.15], [-5.33, 0.09, 7.45], [-7.11, 3.57, 9.63], [-8.88, -5.76, 9.97], [-7.11, 2.46, 10.02], [-7.1, 1.36, 10.41], [-8.88, -6.25, 12.41], [-7.1, 0.88, 12.85], [-5.33, 3.62, 12.85], [-5.33, 2.53, 13.29], [-7.1, 0.38, 15.26], [-5.33, 2.03, 15.7], [-7.1, 4.77, 15.7], [-7.1, 3.68, 16.14], [-5.33, 1.53, 18.12], [-7.1, 3.18, 18.56], [-5.33, 0.44, 18.56], [-8.88, -6.14, 19.0], [-7.09, 2.63, 21.09], [-8.91, -6.61, 21.32], [-7.09, 1.6, 21.64], [-7.09, 0.55, 22.19], [-5.36, 3.74, 24.28], [-6.76, 0.14, 24.52], [-5.09, 2.69, 24.69], [-4.83, 1.62, 25.14], [-1.79, -3.12, 6.86], [-3.56, -1.53, 7.19], [-1.79, -4.25, 7.15], [-1.78, -5.39, 7.45], [-3.56, -1.91, 9.63], [-1.78, -0.27, 9.97], [-3.56, -3.02, 10.02], [-3.55, -4.12, 10.41], [-1.78, -0.77, 12.41], [-3.55, -4.6, 12.85], [-1.78, -1.86, 12.85], [-1.78, -2.95, 13.29], [-3.55, -5.1, 15.26], [-1.78, -3.45, 15.7], [-3.55, -0.71, 15.7], [-3.55, -1.8, 16.14], [-1.78, -3.95, 18.12], [-3.55, -2.3, 18.56], [-1.78, -5.04, 18.56], [-1.78, -0.65, 19.0], [-3.53, -2.8, 21.11], [-1.74, -1.1, 21.34], [-3.5, -3.85, 21.63], [-3.46, -4.91, 22.15], [-1.56, -1.52, 23.77], [-3.59, -5.2, 24.57], [-2.02, -2.32, 24.48], [-2.52, -3.1, 25.21], [-5.34, -8.6, 6.86], [-7.11, -7.02, 7.19], [-1.79, 1.23, 7.15], [-1.78, 0.09, 7.45], [-7.11, -7.39, 9.63], [-5.33, -5.76, 9.97], [-3.56, 2.46, 10.02], [-3.55, 1.36, 10.41], [-5.33, -6.25, 12.41], [-3.55, 0.88, 12.85], [-5.33, -7.34, 12.85], [-5.33, -8.44, 13.29], [-3.55, 0.38, 15.26], [-5.33, -8.93, 15.7], [-7.1, -6.19, 15.7], [-7.1, -7.29, 16.14], [-5.33, -9.43, 18.12], [-7.1, -7.78, 18.56], [-1.78, 0.44, 18.56], [-5.33, -6.14, 19.0], [-3.57, 2.69, 21.12], [-5.31, -6.55, 21.35], [-3.56, 1.61, 21.56], [-3.55, 0.52, 22.01], [-5.42, -6.86, 23.76], [-3.55, -0.19, 24.26], [-5.09, -7.71, 24.48], [-4.74, -8.55, 25.22], [-8.89, -3.12, 6.86], [-3.56, -7.02, 7.19], [-8.89, -4.25, 7.15], [-8.88, -5.39, 7.45], [-3.56, -7.39, 9.63], [-8.88, -0.27, 9.97], [-3.56, -8.5, 10.02], [-3.55, -9.61, 10.41], [-8.88, -0.77, 12.41], [-3.55, -10.08, 12.85], [-8.88, -1.86, 12.85], [-8.88, -2.95, 13.29], [-3.55, -10.58, 15.26], [-8.88, -3.45, 15.7], [-3.55, -6.19, 15.7], [-3.55, -7.29, 16.14], [-8.88, -3.95, 18.12], [-3.55, -7.78, 18.56], [-8.88, -5.04, 18.56], [-8.88, -0.65, 19.0], [-3.53, -8.23, 21.1], [-8.87, -1.06, 21.35], [-3.53, -9.33, 21.51], [-3.54, -10.42, 21.93], [-8.54, -1.31, 25.19], [-3.56, -10.57, 24.37], [-8.69, -2.33, 24.59], [-8.84, -3.31, 24.0], [-7.23, -2.8, 37.94], [-8.12, -5.54, 37.94], [-6.34, -4.63, 35.81], [-9.0, -3.71, 35.87], [-7.23, -2.8, 33.77], [-8.11, -5.54, 33.77], [-6.33, -4.6, 31.72], [-9.0, -3.72, 31.72], [-7.22, -2.78, 29.6], [-8.08, -5.51, 29.63], [-6.27, -4.51, 27.39], [-9.0, -3.79, 27.73], [-5.45, 2.68, 37.94], [-6.34, -0.05, 37.94], [-4.57, 0.86, 35.81], [-7.23, 1.77, 35.87], [-5.45, 2.68, 33.77], [-6.34, -0.06, 33.77], [-4.56, 0.87, 31.72], [-7.23, 1.76, 31.72], [-5.44, 2.69, 29.64], [-6.34, -0.04, 29.61], [-4.57, 0.99, 27.43], [-7.24, 1.75, 27.76], [-3.68, -10.11, 37.94], [-1.01, -1.88, 37.94], [-6.34, 4.51, 35.81], [-1.9, -0.06, 35.87], [-3.68, -10.11, 33.77], [-1.01, -1.88, 33.77], [-6.34, 4.51, 31.7], [-1.91, -0.06, 31.72], [-3.69, -10.11, 29.64], [-1.05, -1.9, 29.63], [-6.33, 4.49, 27.63], [-1.93, -0.11, 27.7], [-5.45, -6.45, 37.94], [-2.79, 1.77, 37.94], [-4.57, -8.28, 35.81], [-7.23, -7.37, 35.87], [-5.45, -6.46, 33.77], [-2.79, 1.77, 33.77], [-4.56, -8.29, 31.72], [-7.22, -7.36, 31.73], [-5.45, -6.44, 29.64], [-2.79, 1.78, 29.61], [-4.57, -8.37, 27.44], [-7.18, -7.27, 27.75], [-1.9, -4.62, 37.94], [-2.79, -7.36, 37.94], [-8.12, -0.97, 35.81], [-3.68, -5.54, 35.87], [-1.9, -4.63, 33.77], [-2.79, -7.37, 33.77], [-8.12, -0.98, 31.71], [-3.68, -5.55, 31.71], [-1.9, -4.65, 29.63], [-2.8, -7.39, 29.62], [-8.18, -1.0, 27.43], [-3.71, -5.58, 27.79], [-3.68, -0.97, 37.94], [-4.56, -3.71, 37.94], [-2.79, -2.8, 35.81], [-5.45, -1.89, 35.87], [-3.68, -0.97, 33.77], [-4.56, -3.71, 33.77], [-2.8, -2.81, 31.72], [-5.45, -1.87, 31.71], [-3.69, -0.95, 29.61], [-4.57, -3.69, 29.61], [-2.78, -2.87, 27.44], [-5.43, -1.76, 27.71]], "relaxed_positions_A": [[-5.34, -3.12, 6.86], [-7.11, -1.53, 7.19], [-5.34, -4.25, 7.15], [-5.33, -5.39, 7.45], [-7.11, -1.91, 9.63], [-5.33, -0.27, 9.97], [-7.11, -3.02, 10.02], [-7.1, -4.12, 10.41], [-5.33, -0.77, 12.41], [-7.1, -4.6, 12.85], [-5.33, -1.86, 12.85], [-5.33, -2.95, 13.29], [-7.1, -5.1, 15.26], [-5.33, -3.45, 15.7], [-7.1, -0.71, 15.7], [-7.1, -1.8, 16.14], [-5.33, -3.95, 18.12], [-7.1, -2.3, 18.56], [-5.33, -5.04, 18.56], [-5.33, -0.65, 19.0], [-7.13, -2.76, 20.98], [-5.33, -1.17, 21.5], [-7.13, -3.87, 21.37], [-7.13, -4.97, 21.76], [-5.42, -1.91, 23.85], [-7.39, -5.43, 24.24], [-5.65, -2.88, 24.45], [-5.86, -3.83, 25.12], [-5.34, 2.36, 6.86], [-7.11, 3.95, 7.19], [-5.34, 1.23, 7.15], [-5.33, 0.09, 7.45], [-7.11, 3.57, 9.63], [-8.88, -5.76, 9.97], [-7.11, 2.46, 10.02], [-7.1, 1.36, 10.41], [-8.88, -6.25, 12.41], [-7.1, 0.88, 12.85], [-5.33, 3.62, 12.85], [-5.33, 2.53, 13.29], [-7.1, 0.38, 15.26], [-5.33, 2.03, 15.7], [-7.1, 4.77, 15.7], [-7.1, 3.68, 16.14], [-5.33, 1.53, 18.12], [-7.1, 3.18, 18.56], [-5.33, 0.44, 18.56], [-8.88, -6.14, 19.0], [-7.1, 2.58, 20.96], [-8.9, -6.69, 21.48], [-7.09, 1.57, 21.55], [-7.08, 0.56, 22.15], [-5.27, 3.59, 23.92], [-6.76, 0.22, 24.59], [-5.01, 2.59, 24.46], [-4.78, 1.6, 25.06], [-1.79, -3.12, 6.86], [-3.56, -1.53, 7.19], [-1.79, -4.25, 7.15], [-1.78, -5.39, 7.45], [-3.56, -1.91, 9.63], [-1.78, -0.27, 9.97], [-3.56, -3.02, 10.02], [-3.55, -4.12, 10.41], [-1.78, -0.77, 12.41], [-3.55, -4.6, 12.85], [-1.78, -1.86, 12.85], [-1.78, -2.95, 13.29], [-3.55, -5.1, 15.26], [-1.78, -3.45, 15.7], [-3.55, -0.71, 15.7], [-3.55, -1.8, 16.14], [-1.78, -3.95, 18.12], [-3.55, -2.3, 18.56], [-1.78, -5.04, 18.56], [-1.78, -0.65, 19.0], [-3.53, -2.81, 21.02], [-1.73, -1.13, 21.39], [-3.48, -3.86, 21.55], [-3.43, -4.9, 22.07], [-1.45, -1.59, 23.7], [-3.64, -5.2, 24.63], [-2.01, -2.36, 24.38], [-2.59, -3.07, 25.11], [-5.34, -8.6, 6.86], [-7.11, -7.02, 7.19], [-1.79, 1.23, 7.15], [-1.78, 0.09, 7.45], [-7.11, -7.39, 9.63], [-5.33, -5.76, 9.97], [-3.56, 2.46, 10.02], [-3.55, 1.36, 10.41], [-5.33, -6.25, 12.41], [-3.55, 0.88, 12.85], [-5.33, -7.34, 12.85], [-5.33, -8.44, 13.29], [-3.55, 0.38, 15.26], [-5.33, -8.93, 15.7], [-7.1, -6.19, 15.7], [-7.1, -7.29, 16.14], [-5.33, -9.43, 18.12], [-7.1, -7.78, 18.56], [-1.78, 0.44, 18.56], [-5.33, -6.14, 19.0], [-3.53, 2.62, 21.01], [-5.31, -6.57, 21.39], [-3.54, 1.56, 21.52], [-3.56, 0.5, 22.03], [-5.41, -6.82, 23.72], [-3.5, -0.3, 24.44], [-5.06, -7.69, 24.41], [-4.71, -8.55, 25.13], [-8.89, -3.12, 6.86], [-3.56, -7.02, 7.19], [-8.89, -4.25, 7.15], [-8.88, -5.39, 7.45], [-3.56, -7.39, 9.63], [-8.88, -0.27, 9.97], [-3.56, -8.5, 10.02], [-3.55, -9.61, 10.41], [-8.88, -0.77, 12.41], [-3.55, -10.08, 12.85], [-8.88, -1.86, 12.85], [-8.88, -2.95, 13.29], [-3.55, -10.58, 15.26], [-8.88, -3.45, 15.7], [-3.55, -6.19, 15.7], [-3.55, -7.29, 16.14], [-8.88, -3.95, 18.12], [-3.55, -7.78, 18.56], [-8.88, -5.04, 18.56], [-8.88, -0.65, 19.0], [-3.52, -8.23, 21.02], [-8.85, -1.13, 21.47], [-3.53, -9.33, 21.43], [-3.55, -10.42, 21.85], [-8.57, -1.28, 25.08], [-3.55, -10.57, 24.4], [-8.69, -2.27, 24.45], [-8.83, -3.26, 23.84], [-7.24, -2.77, 37.85], [-8.13, -5.51, 37.85], [-6.36, -4.6, 35.73], [-9.02, -3.68, 35.79], [-7.24, -2.77, 33.68], [-8.13, -5.51, 33.69], [-6.35, -4.58, 31.63], [-9.02, -3.69, 31.64], [-7.23, -2.76, 29.52], [-8.1, -5.49, 29.56], [-6.3, -4.51, 27.35], [-9.02, -3.77, 27.62], [-5.47, 2.71, 37.85], [-6.36, -0.02, 37.85], [-4.58, 0.89, 35.73], [-7.24, 1.8, 35.79], [-5.47, 2.71, 33.68], [-6.35, -0.03, 33.69], [-4.57, 0.9, 31.63], [-7.25, 1.79, 31.64], [-5.45, 2.71, 29.55], [-6.35, -0.02, 29.54], [-4.6, 0.99, 27.36], [-7.26, 1.77, 27.64], [-3.69, -10.08, 37.85], [-1.03, -1.85, 37.85], [-6.36, 4.54, 35.73], [-1.92, -0.03, 35.79], [-3.69, -10.08, 33.68], [-1.03, -1.85, 33.69], [-6.36, 4.53, 31.61], [-1.92, -0.03, 31.64], [-3.7, -10.09, 29.55], [-1.06, -1.87, 29.54], [-6.34, 4.51, 27.56], [-1.93, -0.08, 27.57], [-5.47, -6.42, 37.85], [-2.8, 1.8, 37.85], [-4.58, -8.25, 35.73], [-7.24, -7.34, 35.79], [-5.47, -6.42, 33.68], [-2.8, 1.8, 33.69], [-4.58, -8.26, 31.62], [-7.24, -7.33, 31.64], [-5.48, -6.42, 29.55], [-2.8, 1.8, 29.51], [-4.57, -8.3, 27.38], [-7.21, -7.24, 27.61], [-1.92, -4.59, 37.85], [-2.8, -7.33, 37.85], [-8.13, -0.94, 35.73], [-3.69, -5.51, 35.79], [-1.92, -4.6, 33.68], [-2.8, -7.34, 33.69], [-8.13, -0.95, 31.62], [-3.69, -5.52, 31.63], [-1.92, -4.61, 29.54], [-2.81, -7.37, 29.53], [-8.19, -0.98, 27.36], [-3.72, -5.55, 27.71], [-3.69, -0.94, 37.85], [-4.58, -3.68, 37.85], [-2.81, -2.77, 35.73], [-5.47, -1.86, 35.79], [-3.69, -0.94, 33.68], [-4.58, -3.68, 33.69], [-2.81, -2.77, 31.63], [-5.47, -1.84, 31.63], [-3.7, -0.92, 29.53], [-4.58, -3.66, 29.53], [-2.81, -2.82, 27.38], [-5.45, -1.74, 27.61]], "largest_force_eV_per_A": 0.064}, "notes_on_the_results": {"warnings": ["The joined cell has rearranged, moving an atom of N in NaN₃ by 1.3 Å, and another search could end elsewhere."]}, "run_times": ["structure search with the learned potential PET-MAD and D3 (212 atoms): 699 s on 16 vCPUs (Intel Xeon).", "r²SCAN+rVV10 potentials and edges of a bulk crystal in our DFT code (4 atoms): 3 s on 16 vCPUs (AMD EPYC).", "HSE06 band edges of a bulk crystal in our DFT code (4 atoms): 7 s on 16 vCPUs (AMD EPYC).", "r²SCAN+rVV10 relaxation of a slab in our DFT code, 5 runs (72 to 212 atoms): 42 to 829 s each on 16 vCPUs (AMD EPYC, Intel Xeon).", "r²SCAN+rVV10 single point of a slab in our DFT code, 5 runs (72 to 212 atoms): 38 to 341 s each on 16 vCPUs (AMD EPYC, Intel Xeon)."]}